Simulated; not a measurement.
{"formula": "BaTa2O6", "space_group": "Pbam", "property": "lattice thermal conductivity", "of": {"temperature_K": 300}, "method": {"name": "the phonons' Boltzmann equation with three-phonon, four-phonon and isotope scattering, and wave-like tunnelling between branches, on forces from r²SCAN", "program": "The DFT code, phono3py 4.13 and FourPhonon 1.3, with our own scripts for the force constants", "known_error": "In our test of r²SCAN near 300 K on 44 crystals that are bonded in three dimensions, it lay typically 13% above single crystals' measured values and 50% above polycrystals', and one in ten was off by a factor of 2."}, "notes": ["The crystal is taken as perfectly ordered, and any mixing of its elements on one kind of site, as in a solid solution, would usually lower the conductivity, and greatly if their masses differ widely.", "The conductivity is a mean over directions, for the perfect lattice as it is at 0 K, whether or not that survives to this temperature.", "The force constants were fitted to the forces in 78 randomly displaced supercells, with Born charges found by perturbation theory with r²SCAN.", "The strongest bonds set the cubic forces' share, which says little of a loosely held atom.", "The carriers' medians are weighted by the heat that each mode carries, and that of the free path needn't be the product of the other two. These medians follow whichever modes still carry the heat, so more scattering can raise them.", "The carriers' speed along a direction is only its part that way, and the figures that name no direction are of the mean.", "Branches are counted from the lowest at each wavevector.", "The phonons' mesh has 385 wavevectors, and a listed mode's share of the heat is that of all its equivalent wavevectors together. The modes nearest Γ also stand for the longer waves that the mesh misses, so their shares, and those of the lowest frequencies, depend on the mesh.", "Tunnelling between branches is in the conductivity, and is left out of the shares of the heat and of the medians.", "The grains' walls are taken to scatter every phonon. The values by axis within one grain have the bulk crystal's tunnelling.", "An element's sites are numbered in the order in which the structure lists them.", "Wavevectors q are in the reciprocal axes of the conventional cell.", "The values leave out spin–orbit coupling.", "The remaining notes are on the crystal's structure and ground state.", "In a wide-gap oxide of Ti, V, Nb, Ta, Mo or W, the gap in r²SCAN is typically 0 to 15% below the measured edge of absorption, by our tests."], "structure": {"cell": {"a": 6.097, "b": 10.448, "c": 3.916}, "sites": [["Ba", "2a", 0, 0, 0], ["Ta", "4h", 0.0514, 0.3502, 0.5], ["O", "4g", 0.0862, 0.3473, 0], ["O", "4h", 0.1185, 0.8027, 0.5], ["O", "4h", 0.1959, 0.5359, 0.5]], "relaxed_in": "r²SCAN", "starting_structure": "a guess, made by putting other elements into another crystal's structure, and relaxing or resizing it with learned potentials"}, "values": {"conductivity_W_per_m_K": 4.6, "conductivity_by_axis_W_per_m_K": {"a": 2.6, "b": 2.5, "c": 8.7}, "isotopically_pure_conductivity_W_per_m_K": 4.6, "conductivity_in_100_nm_grains_W_per_m_K": 3.9, "conductivity_by_axis_within_one_100_nm_grain_W_per_m_K": {"a": 2.0, "b": 1.8, "c": 7.8}, "frequency_below_which_heat_is_carried_in_100_nm_grains_cm-1": {"50%": 108, "90%": 362}, "percent_of_heat_by_the_lowest_three_branches_in_100_nm_grains": 21, "lattice_thermal_diffusivity_mm2_per_s": 2.0, "isochoric_heat_capacity_MJ_per_m3_K": 2.32, "heat_carriers": {"median_free_path_nm": 7.7, "median_speed_km_per_s": 2.7, "median_lifetime_ps": 2.9, "percent_of_heat_capacity_that_carries_half_the_heat": 4.0}, "heat_carriers_along_the_best_direction": {"median_speed_km_per_s": 3.0, "median_lifetime_ps": 2.1, "percent_of_heat_capacity_that_carries_half_the_heat": 3.5}, "heat_carriers_along_the_worst_direction": {"median_speed_km_per_s": 1.7, "median_lifetime_ps": 8.7, "percent_of_heat_capacity_that_carries_half_the_heat": 0.38}, "frequency_below_which_heat_is_carried_cm-1": {"50%": 94, "90%": 348}, "percent_of_heat_by_frequency_cm-1": {"0 to 50": 27, "50 to 100": 26, "100 to 150": 17, "150 to 200": 6, "200 to 250": 4, "250 to 300": 6, "300 to 350": 3, "350 to 400": 4, "400 to 450": 2, "over 450": 4}, "percent_of_heat_by_branch": {"1": 11, "2": 13, "3": 7, "4": 4, "5": 3, "6": 3, "7 to 54": 60}, "modes_that_carry_the_most_heat": [{"branch": 2, "at": "q = (0, 1/5, 0)", "equivalent_wavevectors": 2, "frequency_cm-1": 18, "speed_km_per_s": 2.7, "lifetime_ps": 130, "percent_of_heat": 3.1}, {"branch": 2, "at": "q = (1/7, 0, 0)", "equivalent_wavevectors": 2, "frequency_cm-1": 26, "speed_km_per_s": 3.1, "lifetime_ps": 46, "percent_of_heat": 1.9}, {"branch": 2, "at": "q = (0, 0, 1/11)", "equivalent_wavevectors": 2, "frequency_cm-1": 26, "speed_km_per_s": 3.3, "lifetime_ps": 36, "percent_of_heat": 1.6}, {"branch": 2, "at": "q = (1/7, 1/5, 0)", "equivalent_wavevectors": 4, "frequency_cm-1": 31, "speed_km_per_s": 2.7, "lifetime_ps": 31, "percent_of_heat": 1.6}, {"branch": 1, "at": "q = (0, 1/5, 1/11)", "equivalent_wavevectors": 4, "frequency_cm-1": 30, "speed_km_per_s": 3.0, "lifetime_ps": 23, "percent_of_heat": 1.4}, {"branch": 3, "at": "q = (1/7, 0, 0)", "equivalent_wavevectors": 2, "frequency_cm-1": 40, "speed_km_per_s": 4.9, "lifetime_ps": 13, "percent_of_heat": 1.4}, {"branch": 3, "at": "q = (0, 1/5, 0)", "equivalent_wavevectors": 2, "frequency_cm-1": 28, "speed_km_per_s": 4.1, "lifetime_ps": 23, "percent_of_heat": 1.2}, {"branch": 1, "at": "q = (0, 0, 1/11)", "equivalent_wavevectors": 2, "frequency_cm-1": 21, "speed_km_per_s": 2.4, "lifetime_ps": 46, "percent_of_heat": 1.1}], "heat_capacity_weighted_anharmonic_linewidth_percent_of_frequency": 2.8, "cubic_forces_at_classical_thermal_displacements_percent_of_harmonic": 14, "four_phonon_percent_of_heat_carrying_phonons_scattering": 7, "tunnelling_percent_of_conductivity": 11}, "ground_state": {"method": "r²SCAN", "program": "dft", "energy_above_hull_meV_per_atom": 0, "magnetic_order": "none"}, "notes_on_the_results": {"notes": ["The conductivity would be 8% higher without four-phonon scattering, and 3% lower in the relaxation-time approximation.", "Our own correction for the longest sound waves, which phono3py's mesh samples poorly, gives 8% of the conductivity.", "Tunnelling isn't calculated again for the mean values without four-phonon scattering, with one isotope of each element and in grains, but is held at 0.49 W/(m K).", "By the fitted force constants, the lowest optical mode at Γ is 56 cm⁻¹, moving the atoms mostly along c, with 82% of its kinetic energy on Ta and 15% on Ba; and the lowest mode of the waves that double the cell, at q = (1/2, 1/2, 1/2), is 25 cm⁻¹, with 80% of its kinetic energy on Ba and 19% on O (10% on O1). Under 40 cm⁻¹ the fit can be off by tens of cm⁻¹, and can hide a weak instability.", "A separate calculation of its harmonic spectrum, by frozen waves, found no imaginary mode at its own wavevectors."]}, "run_times": {"this_property": ["Drawing of randomly displaced supercells: 2 s on 4 vCPUs (Intel Xeon).", "r²SCAN single point, 66 runs: from 8 s (72 atoms, 4 k-points) to 24 s (90 atoms, 8 k-points) on 16 vCPUs (AMD EPYC), summing to 14 min.", "r²SCAN single point, 16 runs: from 18 s (54 atoms, 4 k-points) to 34 s (90 atoms, 2 k-points) on 4 vCPUs (AMD EPYC), summing to 7.6 min.", "r²SCAN DFPT permittivity and Born charges with their ground state (18 atoms, 40 k-points, further k-points of its own for the field's response): 17 s on 16 vCPUs (AMD EPYC).", "phono3py and FourPhonon, phonon Boltzmann transport with three-phonon scattering and randomly sampled four-phonon processes, after a fit of force constants to given forces (18 atoms, 385 three-phonon q-points): 3.5 min on 16 vCPUs (AMD EPYC).", "Together these used 5.3 vCPU-hours."]}}